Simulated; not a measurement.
{"formula": "NaBi3O2(AsO4)2", "space_group": "P1", "property": "orbital make-up of the electronic states", "method": {"name": "r²SCAN, with Löwdin's projections of the states", "program": "our DFT code", "known_error": "In our tests on 61 crystals, our DFT code and VASP agreed within 0.05 eV on a centre and 1 point on a share nine times in ten, but another choice of orbitals often changes a share by 10 to 60% of itself, and typically moves a centre by 0.1 eV, or by 0.3 for an early metal's d and 0.7 for a metal's p."}, "notes": ["Our DFT code projects the states on free atoms' orbitals, made orthogonal by Löwdin's method, and our own script averages over energy, so counts and shares are approximate.", "A shell's centre is the mean energy of the middle 80% of its filled states, over all its element's atoms, and its marks are the means around their 10% and 90% points. Its count includes its share of the bonds, so a formally empty shell has one too.", "What a shell has below the lowest energy that is counted, as in the 2s bands of N, O and F, is left out, so its count can be short.", "Energies are from the valence-band top, and states are counted down to −12 eV, or −17 for Bi 6s and As 4s. A shell may have gaps between its marks, so its centre is a mean and needn't be a level. Weight in a distant band can pull a mark far out, and the centre too.", "The shares of the highest filled and the lowest empty state are means over any states that are degenerate with them. Those within 0.3 eV can differ, since a flatter band nearby can outweigh that state.", "The rest of the states lies in shells that aren't named, such as most elements' outer s, or in no orbital, as between the atoms. Most metals' empty p shells aren't projected on, so their neighbours' counts and shares take in part of that weight.", "These states are calculated without spin–orbit coupling, which would split Bi 6p.", "The remaining notes are on the crystal's structure and ground state.", "With spin–orbit coupling a gap in r²SCAN is usually too narrow, so it needn't be nearer the real one than the gap without."], "structure": {"cell": {"a": 5.463, "b": 7.152, "c": 7.142, "alpha": 66.12, "beta": 85.12, "gamma": 68.15}, "sites": [["Na", "1a", 0, 0, 0], ["Bi", "1a", 0.0735, 0.0465, 0.4682], ["Bi", "1a", 0.4403, 0.3043, 0.6121], ["Bi", "1a", 0.6258, 0.7256, 0.866], ["As", "1a", 0.3304, 0.3583, 0.0684], ["As", "1a", 0.7231, 0.6893, 0.3737], ["O", "1a", -0.0197, 0.7523, 0.3992], ["O", "1a", 0.0624, 0.3109, 0.0358], ["O", "1a", 0.2598, 0.6319, -0.0045], ["O", "1a", 0.2831, 0.0317, 0.7285], ["O", "1a", 0.4432, 0.2146, 0.3204], ["O", "1a", 0.4893, 0.736, 0.542], ["O", "1a", 0.5732, 0.2816, 0.919], ["O", "1a", 0.5763, 0.8292, 0.1332], ["O", "1a", 0.7835, 1.0086, 0.6985], ["O", "1a", 0.8162, 0.4111, 0.4468]], "relaxed_in": "r²SCAN", "starting_structure": "a guess, made by putting other elements into another crystal's structure, and relaxing or resizing it with learned potentials"}, "values": {"filled_shells": {"Bi 6s": {"electrons_per_atom": 1.8, "centre_eV": -8.03, "lower_mark_eV": -10.1, "upper_mark_eV": -0.8}, "Bi 6p": {"electrons_per_atom": 1.3, "centre_eV": -3.59, "lower_mark_eV": -6.0, "upper_mark_eV": -1.4}, "As 4s": {"electrons_per_atom": 0.5, "centre_eV": -8.44, "lower_mark_eV": -10.0, "upper_mark_eV": -7.1}, "As 4p": {"electrons_per_atom": 1.2, "centre_eV": -4.83, "lower_mark_eV": -5.9, "upper_mark_eV": -2.9}, "O 2p": {"electrons_per_atom": 5.0, "centre_eV": -2.56, "lower_mark_eV": -6.1, "upper_mark_eV": -0.8}}, "shares_within_0.3_eV_of_the_valence_band_top_percent": {"O 2p": 78, "Bi 6s": 14, "Bi 6p": 5, "As 4p": 1, "the rest": 2}, "shares_within_0.3_eV_of_the_conduction_band_bottom_percent": {"Bi 6p": 55, "O 2p": 15, "As 4s": 12, "Bi 6s": 1, "As 4p": 1, "the rest": 16}, "shares_of_the_highest_filled_state_percent": {"O 2p": 79, "Bi 6s": 14, "Bi 6p": 5, "the rest": 1}, "shares_of_the_lowest_empty_state_percent": {"Bi 6p": 55, "O 2p": 14, "As 4s": 12, "Bi 6s": 1, "the rest": 17}}, "ground_state": {"method": "r²SCAN", "program": "our DFT code", "energy_above_hull_meV_per_atom": 0, "magnetic_order": "none"}, "notes_on_the_results": {"notes": ["The remaining notes are on the crystal's structure and ground state.", "Without spin–orbit coupling, a wide gap in r²SCAN of an oxide of Bi is typically within about 10% of the measured edge of absorption."]}, "run_times": {"this_property": ["Our DFT code, r²SCAN single point with density of states (16 atoms, 80 k-points, 891-point k-mesh for the density of states): 1.7 min on 16 vCPUs (AMD EPYC)."]}}